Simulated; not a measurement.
{"step": "MoO(NH)Cl2* → MoOCl2* + NH*", "face": "β-Mo₂N(001)", "method": "r²SCAN+rVV10 single points in two plane-wave PAW programs, our DFT code and VASP 6.6.1 (at 600 eV, mostly on its GW or hard potentials, with real-space projectors and from a rough start in RPBE), on a saddle and the minima on its two sides, as rev-vdW-DF2 made them from a learned potential's path. They share the slab of 108 atoms, the k-mesh and the smearing. Both values are without spin, so that they can be compared. rev-vdW-DF2 found no moment at the saddle, though r²SCAN may have a lower, magnetic state. The minima needn't be the lowest states of the reactants and products, and a star marks what is adsorbed. This tests the programs, and says nothing of the functional's own error.", "bonded": {"before": "Mo to 4 Mo; Cl to 1 Mo (×2); N to 1 Mo; O to 1 Mo", "top": "Mo to 4 Mo; Cl to 1 Mo (×2); N to 2 Mo; O to 1 Mo", "after": "Mo to 4 Mo; Cl to 1 Mo (×2); N to 4 Mo; O to 1 Mo"}, "top_above_the_minimum_before_it_eV": {"our DFT code": 1.477, "VASP": 1.475, "difference": "0.002 eV, 0.1% of their mean size"}, "top_above_the_minimum_after_it_eV": {"our DFT code": 0.945, "VASP": 0.946, "difference": "0.001 eV, 0.1% of their mean size"}, "run_times": ["r²SCAN+rVV10 single point on a slab in our DFT code, with a search for lower electronic states, 3 runs (114 atoms): 158 to 526 s each on 16 vCPUs (AMD EPYC, Intel Xeon)."]}